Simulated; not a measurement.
{"series": "Ordered monolayers: R = ethyl; bare TiN(100); 3.20 molecules per nm²", "what_changes": "the head", "about": "These values are gathered from the members' own records, and the series may have further members that aren't given here. A pair of members is compared in the methods that have both. The methods disagree on it if two put it in opposite orders, each by more than any stated margin, and it's otherwise too close to tell if one is within that margin. Signs are counted likewise. A percentage is null where the mean size is within the margin. Agreement between methods doesn't show that they're right.", "quantities": [{"quantity": "the energy of the equation, per molecule, in eV", "methods_and_checks": ["Plane-wave PAW DFT in VASP 6.6.1, at 0 K with no vibrations. rev-vdW-DF2 relaxed the structures, and r²SCAN+rVV10, optB88-vdW and BEEF-vdW are single points on those. These calculations missed our marks against measured monolayers, as their changes of work function are off by 69 to 87%, mostly too negative, and their energies are unchecked. A second, harder search of 55 random layers found a packing over 0.1 eV lower for 3 of them, by up to 0.3 eV (16%). It moved their changes of work function, which depend strongly on the packing, by about 0.14 eV (12%) on average, and by up to 1.6 eV."], "members": [{"member": "R–COOH → RCOO* + ½ H₂", "rev-vdW-DF2": -2.35, "r²SCAN+rVV10": -2.61, "optB88-vdW": -2.57, "BEEF-vdW": -2.15}, {"member": "R–PO(OH)₂ → RPO₃H* + ½ H₂", "rev-vdW-DF2": -3.22, "r²SCAN+rVV10": -3.56, "optB88-vdW": -3.49, "BEEF-vdW": -2.83}, {"member": "R–SH → RS* + ½ H₂", "rev-vdW-DF2": -1.25, "r²SCAN+rVV10": -1.4, "optB88-vdW": -1.38, "BEEF-vdW": -0.95}], "agreement": {"margin": 0.1, "all methods": {"on_each_member's_sign": {"agree": 3, "disagree": 0}, "on_each_pair's_order": {"agree": 3, "disagree": 0}}, "r²SCAN+rVV10 against rev-vdW-DF2": {"on_each_member's_sign": {"agree": 3, "disagree": 0}, "on_each_pair's_order": {"agree": 3, "disagree": 0}, "mean_difference": -0.25, "mean_absolute_difference_as_percent_of_the_mean_size": 11.0, "mean_absolute_difference_in_changes_between_members_as_percent_of_their_mean_size": 9.6}, "optB88-vdW against rev-vdW-DF2": {"on_each_member's_sign": {"agree": 3, "disagree": 0}, "on_each_pair's_order": {"agree": 3, "disagree": 0}, "mean_difference": -0.207, "mean_absolute_difference_as_percent_of_the_mean_size": 9.1, "mean_absolute_difference_in_changes_between_members_as_percent_of_their_mean_size": 7.1}, "BEEF-vdW against rev-vdW-DF2": {"on_each_member's_sign": {"agree": 3, "disagree": 0}, "on_each_pair's_order": {"agree": 3, "disagree": 0}, "mean_difference": 0.297, "mean_absolute_difference_as_percent_of_the_mean_size": 13.0, "mean_absolute_difference_in_changes_between_members_as_percent_of_their_mean_size": 9.6}}}, {"quantity": "the change of work function, in eV", "methods_and_checks": ["Plane-wave PAW DFT in VASP 6.6.1, at 0 K with no vibrations. rev-vdW-DF2 relaxed the structures, and r²SCAN+rVV10, optB88-vdW and BEEF-vdW are single points on those. These calculations missed our marks against measured monolayers, as their changes of work function are off by 69 to 87%, mostly too negative, and their energies are unchecked. A second, harder search of 55 random layers found a packing over 0.1 eV lower for 3 of them, by up to 0.3 eV (16%). It moved their changes of work function, which depend strongly on the packing, by about 0.14 eV (12%) on average, and by up to 1.6 eV."], "members": [{"member": "R–COOH → RCOO* + ½ H₂", "rev-vdW-DF2": 0.04, "r²SCAN+rVV10": 0.14, "optB88-vdW": 0.08, "BEEF-vdW": 0.18}, {"member": "R–PO(OH)₂ → RPO₃H* + ½ H₂", "rev-vdW-DF2": 0.34, "r²SCAN+rVV10": 0.47, "optB88-vdW": 0.38, "BEEF-vdW": 0.47}, {"member": "R–SH → RS* + ½ H₂", "rev-vdW-DF2": 0.75, "r²SCAN+rVV10": 0.93, "optB88-vdW": 0.79, "BEEF-vdW": 0.89}], "agreement": {"margin": 0.3, "all methods": {"on_each_member's_sign": {"agree": 2, "disagree": 0, "too_close_to_tell": 1}, "on_each_pair's_order": {"agree": 2, "disagree": 0, "too_close_to_tell": 1}}, "r²SCAN+rVV10 against rev-vdW-DF2": {"on_each_member's_sign": {"agree": 2, "disagree": 0, "too_close_to_tell": 1}, "on_each_pair's_order": {"agree": 2, "disagree": 0, "too_close_to_tell": 1}, "mean_difference": 0.137, "mean_absolute_difference_as_percent_of_the_mean_size": 36.3, "mean_absolute_difference_in_changes_between_members_as_percent_of_their_mean_size": 11.3}, "optB88-vdW against rev-vdW-DF2": {"on_each_member's_sign": {"agree": 2, "disagree": 0, "too_close_to_tell": 1}, "on_each_pair's_order": {"agree": 2, "disagree": 0, "too_close_to_tell": 1}, "mean_difference": 0.04, "mean_absolute_difference_as_percent_of_the_mean_size": 10.6, "mean_absolute_difference_in_changes_between_members_as_percent_of_their_mean_size": 0.0}, "BEEF-vdW against rev-vdW-DF2": {"on_each_member's_sign": {"agree": 2, "disagree": 0, "too_close_to_tell": 1}, "on_each_pair's_order": {"agree": 2, "disagree": 0, "too_close_to_tell": 1}, "mean_difference": 0.137, "mean_absolute_difference_as_percent_of_the_mean_size": 36.3, "mean_absolute_difference_in_changes_between_members_as_percent_of_their_mean_size": 1.4}}}]}